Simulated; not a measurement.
{"series": "Pairs of an interstitial H with a defect on a site of N in wurtzite GaN, at the charge 0", "what_changes": "the partner", "about": "These values are gathered from the members' own records, and the series may have further members that aren't given here. A pair of members is compared in the methods that have both. The methods disagree on it if two put it in opposite orders, each by more than any stated margin, and it's otherwise too close to tell if one is within that margin. Signs are counted likewise. A percentage is null where the mean size is within the margin. Agreement between methods doesn't show that they're right.", "quantities": [{"quantity": "the relaxation volume, in Å³", "methods_and_checks": ["Plane-wave PAW DFT, from supercells' stresses, with each method on its own lattice. Against measurements, and as a share of their mean size, HSE06 missed the volumes of 12 dopants in Si, Ge, GaAs and diamond by 20% on average, the pressure shifts of 16 levels in Si, Ge, GaAs and InP by 19%, and the traceless dipoles of 6 defects in Si and diamond by 26%, with every clear sign right. Most of those levels' shifts are largely the band's own. No other host was checked, and so no oxide or nitride."], "members": [{"member": "O on a site of N", "HSE06": 3.8, "DD-r²SCAN": 3.6, "r²SCAN": 3.8}, {"member": "S on a site of N", "HSE06": 16.2, "DD-r²SCAN": 16.0, "r²SCAN": 16.3}, {"member": "a vacancy of N", "HSE06": 1.9, "DD-r²SCAN": 1.7, "r²SCAN": 1.8}], "agreement": {"margin": 0.7, "all methods": {"on_each_member's_sign": {"agree": 3, "disagree": 0}, "on_each_pair's_order": {"agree": 3, "disagree": 0}}, "DD-r²SCAN against HSE06": {"on_each_member's_sign": {"agree": 3, "disagree": 0}, "on_each_pair's_order": {"agree": 3, "disagree": 0}, "mean_difference": -0.2, "mean_absolute_difference_as_percent_of_the_mean_size": 2.7, "mean_absolute_difference_in_changes_between_members_as_percent_of_their_mean_size": 0.0}, "r²SCAN against HSE06": {"on_each_member's_sign": {"agree": 3, "disagree": 0}, "on_each_pair's_order": {"agree": 3, "disagree": 0}, "mean_difference": 0.0, "mean_absolute_difference_as_percent_of_the_mean_size": 0.9, "mean_absolute_difference_in_changes_between_members_as_percent_of_their_mean_size": 1.4}}}]}